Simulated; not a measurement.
{"series": "Pairs of Mn on a site of Ga with a defect on a site of Ga in wurtzite GaN, at the charge 0", "what_changes": "the partner", "about": "These values are gathered from the members' own records, and the series may have further members that aren't given here. A pair of members is compared in the methods that have both. The methods disagree on it if two put it in opposite orders, each by more than any stated margin, and it's otherwise too close to tell if one is within that margin. Signs are counted likewise. A percentage is null where the mean size is within the margin. Agreement between methods doesn't show that they're right.", "quantities": [{"quantity": "the relaxation volume, in Å³", "methods_and_checks": ["Plane-wave PAW DFT, from supercells' stresses, with each method on its own lattice. Against measurements, and as a share of their mean size, HSE06 missed the volumes of 12 dopants in Si, Ge, GaAs and diamond by 20% on average, the pressure shifts of 16 levels in Si, Ge, GaAs and InP by 19%, and the traceless dipoles of 6 defects in Si and diamond by 26%, with every clear sign right. Most of those levels' shifts are largely the band's own. No other host was checked, and so no oxide or nitride."], "members": [{"member": "B on a site of Ga", "HSE06": -12.4, "DD-r²SCAN": -11.6, "r²SCAN": -12.1}, {"member": "Be on a site of Ga", "HSE06": -7.6, "DD-r²SCAN": -7.1, "r²SCAN": -7.6}, {"member": "Ca on a site of Ga", "HSE06": 9.8, "DD-r²SCAN": 10.0, "r²SCAN": 9.8}, {"member": "Cd on a site of Ga", "HSE06": 7.5, "DD-r²SCAN": 7.7, "r²SCAN": 7.5}, {"member": "Ge on a site of Ga", "HSE06": 2.9, "DD-r²SCAN": 3.0, "r²SCAN": 2.7}, {"member": "Li on a site of Ga", "HSE06": -1.0, "DD-r²SCAN": -0.9, "r²SCAN": -1.0}, {"member": "Mg on a site of Ga", "HSE06": 2.1, "DD-r²SCAN": 2.4, "r²SCAN": 2.1}, {"member": "Si on a site of Ga", "HSE06": -1.4, "DD-r²SCAN": -1.1, "r²SCAN": -1.6}, {"member": "Sn on a site of Ga", "HSE06": 10.4, "DD-r²SCAN": 10.6, "r²SCAN": 10.4}, {"member": "Zn on a site of Ga", "HSE06": 1.1, "DD-r²SCAN": 1.2, "r²SCAN": 0.8}, {"member": "a vacancy of Ga", "HSE06": 3.1, "DD-r²SCAN": 3.2, "r²SCAN": 1.8}], "agreement": {"margin": 0.7, "all methods": {"on_each_member's_sign": {"agree": 11, "disagree": 0}, "on_each_pair's_order": {"agree": 50, "disagree": 0, "too_close_to_tell": 5}}, "DD-r²SCAN against HSE06": {"on_each_member's_sign": {"agree": 11, "disagree": 0}, "on_each_pair's_order": {"agree": 51, "disagree": 0, "too_close_to_tell": 4}, "mean_difference": 0.264, "mean_absolute_difference_as_percent_of_the_mean_size": 4.9, "mean_absolute_difference_in_changes_between_members_as_percent_of_their_mean_size": 2.8}, "r²SCAN against HSE06": {"on_each_member's_sign": {"agree": 11, "disagree": 0}, "on_each_pair's_order": {"agree": 50, "disagree": 0, "too_close_to_tell": 5}, "mean_difference": -0.155, "mean_absolute_difference_as_percent_of_the_mean_size": 3.9, "mean_absolute_difference_in_changes_between_members_as_percent_of_their_mean_size": 4.6}}}]}